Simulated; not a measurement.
{"formula": "CaSbO2At", "space_group": "Cmcm", "property": "Bader charges", "method": {"name": "r²SCAN, with Bader's analysis of the density", "program": "our DFT code", "known_error": "In our tests on over 100 crystals, our DFT code's and VASP's mean charges of an element differed by 0.01 e in the median, and by about 0.3 e at most, in perchlorates, where our DFT code's match a calculation with all the electrons."}, "notes": ["A Bader charge is not an oxidation state: in a salt it's usually smaller, and in an alloy it also counts how the atoms share the space.", "Our own script averages the atoms' charges, and gives any maximum of the density on a bond between two like atoms of a non-metal or metalloid to those atoms.", "The values leave out spin–orbit coupling.", "The remaining notes are on the crystal's structure and ground state.", "Nearly all the compounds of At from which the hull is built are copies of like elements' compounds, so a missing competing phase is likelier than usual.", "Spin–orbit coupling, left out unless a result names it, is strong in At. In our r²SCAN tests it raised four astatides' formation energies by 0.2 eV per At atom, lowered KAtF₄'s by as much, and narrowed the astatides' gaps by up to 0.9 eV.", "The gap in r²SCAN is typically 20 to 30% too narrow, by our tests.", "With spin–orbit coupling a gap in r²SCAN is usually too narrow, so it needn't be nearer the real one than the gap without."], "values": {"mean_charges_e": {"Ca": 1.59, "Sb": 1.85, "O": -1.37, "At": -0.71}, "mean_basin_volumes_Å3": {"Ca": 13.6, "Sb": 19.0, "O": 14.5, "At": 45.7}}, "structure": {"cell": {"a": 5.716, "b": 13.608, "c": 5.517}, "sites": [["Ca", "4c", 0, 0.0855, 0.25], ["Sb", "4c", 0, 0.4299, 0.25], ["O", "8e", 0.2724, 0, 0], ["At", "4c", 0, 0.7608, 0.25]], "relaxed_in": "r²SCAN", "starting_structure": "a guess, made by putting other elements into another crystal's structure, with its cell estimated from like compounds, by learned potentials and a fit to DFT's volumes"}, "ground_state": {"method": "r²SCAN", "program": "our DFT code", "energy_above_hull_meV_per_atom": 0, "magnetic_order": "none"}, "run_times": {"this_property": ["Our DFT code, r²SCAN single point with Bader charges (10 atoms, 200 k-points): 30 s on 4 vCPUs (Intel Xeon)."]}}